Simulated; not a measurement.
{"title": "O dissolved in TaB₂, between its sites and at its vacancies", "series": ["Light impurities in TaB₂, at B vacancies", "Light impurities in TaB₂, at Ta vacancies", "Light impurities in TaB₂, between the sites", "O in conducting borides, oxides and phosphides, at vacancies", "O in conducting borides, oxides and phosphides, between the sites"], "method": "Plane-wave PAW DFT in VASP 6.6.1, in a neutral periodic cell of the ideal crystal, of fixed size, with no spin–orbit coupling. The supercells have no spin, though PBEsol tested the guest's main structures for a moment. The learned potentials PET-OMat-S 1.0 and PET-MAD-S 1.6 proposed structures and shaped the optimiser's steps, and give none of the values. r²SCAN relaxed them with quicker settings: a coarse 2×2×2 k-mesh, a smearing of 0.2 eV, a cutoff of 400 eV, and softer PAW datasets, some with fewer semicore shells. Those also gave the guest's force constants, by central differences with the host held still. Its final energies are single points at 500 eV, with the recommended or harder datasets, on a 5×5×5 mesh in the coarse mesh's density (Harris's energy), extrapolated from a smearing of 0.1 eV to none. For those each structure was given any symmetry that it had within 0.1 Å, and stretched to those datasets' lattice, which was relaxed at 800 eV. r²SCAN+rVV10, PBEsol and RPBE gave single points at those structures on the coarse mesh, stretched to each one's own lattice (for r²SCAN+rVV10 only to first order, by the pressure), and take r²SCAN's correction for the mesh and its force constants. Each relaxed its own gases and elements.", "search": "Each potential relaxed the guest from starts all over the crystal and within 2.8 Å of each vacancy, and shook the lowest forms. Forms with a neighbour of another element in the vacancy, and the guest at that neighbour's site, were also sought. r²SCAN screened the unlike low ones by single points, and relaxed the likeliest. A lower form can be missed, and the guest meets no other defect or guest. Twenty random cases were searched again, harder and from another seed but with the same potentials. They gave no lower interstitial, and one trap that was 0.04 eV lower. ", "definitions": "A solution energy is that of putting one guest atom in the crystal, in the lowest form found, and is positive where that costs energy. It's static unless it has the zero-point energies, of the guest and the gas alone. At a vacancy the guest may take the empty site or lie beside it, and the removed atom joins its own pure element (α-rhombohedral B; body-centred cubic Ta), so those energies are lower in a crystal that is poor in that element, and the sites are not for one equilibrium. A binding energy is that gained when an interstitial guest meets a vacancy that is already there. A solubility is the guests per host atom in equilibrium with 1 bar of each named gas, for an ideal gas and guests that don't meet. Above about −2 it only says how far the guest's activity must fall for the solution to be dilute, and any compound that the guest forms with the host would cap it. Values at a temperature count the guest's own harmonic vibrations and its equivalent places, but not the host's vibrations, expansion, melting or changes of phase, which can be worth a decade or two. A relaxation volume is the defect's swelling of the crystal at a fixed shape: the rise in the cell's pressure times its volume, over the bulk modulus for an even scaling of the perfect crystal. A free crystal's can differ much where the crystal is anisotropic or its atoms shift under pressure, and a small one even in sign. The strain energy is roughly what the even swelling would release, and hasn't been taken off.", "known_errors": "We found no sound measurement for this sort of guest and host, so these values are unchecked. In tests, a still finer mesh moved solution and binding energies by up to 0.07 eV (6%) in eight cases, harder datasets at 600 eV by up to 0.04 eV (1%) in six, and a self-consistent density moved five solution energies by up to 0.03 eV (1%). Seventeen metals' vacancies were within 3% of a second program's. The fine mesh's own correction can be 0.6 eV (20 to 60%), so the other methods, which borrow it, aren't wholly independent. The cell's size wasn't tested. Relaxation volumes come from the coarse mesh, and were up to 12% off for five interstitials, and probably about 20% for copper's vacancy, though one doubtful test gave 50%.", "doubts": ["Some of these results are doubtful; see the notes after them."], "host": {"name": "TaB₂", "structure": "AlB₂ type", "space_group": "P6/mmm (191)", "r²SCAN lattice constants, Å": [3.094, 3.093, 3.309], "r²SCAN bulk modulus, under a uniform stretch with no relaxation, GPa": 317, "supercell": "192 sites, about 12 Å or more from their images", "formation energy, eV per atom": {"r²SCAN": -0.67, "r²SCAN+rVV10": -0.68, "PBEsol": -0.71, "RPBE": -0.63}, "r²SCAN mean Bader charges, e": {"Ta": 1.48, "B": -0.74}}, "forms": {"as an interstitial": {"solution energy, eV": {"from O₂ gas": {"static": {"r²SCAN": 1.5, "r²SCAN+rVV10": 1.42, "PBEsol": 1.67, "RPBE": 1.89}, "with zero-point energies": {"r²SCAN": 1.58, "r²SCAN+rVV10": 1.5, "PBEsol": 1.75, "RPBE": 1.97}}, "from H₂O, leaving H₂": {"static": {"r²SCAN": 3.98, "r²SCAN+rVV10": 3.91, "PBEsol": 4.31, "RPBE": 4.25}, "with zero-point energies": {"r²SCAN": 3.81, "r²SCAN+rVV10": 3.73, "PBEsol": 4.14, "RPBE": 4.09}}}, "agreement": "r²SCAN, r²SCAN+rVV10, PBEsol and RPBE put the static solution energy from O₂ gas from 1.42 to 1.89 eV, a spread of 31% of r²SCAN's value.", "log₁₀ of the solubility in this form": {"under O₂": {"100 °C": {"r²SCAN": -25.7, "r²SCAN+rVV10": -24.6, "PBEsol": -28.0, "RPBE": -31.0}, "400 °C": {"r²SCAN": -16.4, "r²SCAN+rVV10": -15.8, "PBEsol": -17.7, "RPBE": -19.3}, "800 °C": {"r²SCAN": -12.0, "r²SCAN+rVV10": -11.7, "PBEsol": -12.9, "RPBE": -13.9}}, "under H₂O and H₂": {"100 °C": {"r²SCAN": -54.0, "r²SCAN+rVV10": -52.9, "PBEsol": -58.4, "RPBE": -57.7}, "400 °C": {"r²SCAN": -30.9, "r²SCAN+rVV10": -30.3, "PBEsol": -33.4, "RPBE": -33.0}, "800 °C": {"r²SCAN": -20.1, "r²SCAN+rVV10": -19.7, "PBEsol": -21.6, "RPBE": -21.4}}}, "r²SCAN's lowest form": {"form": "The guest lies 1.12 Å from the nearest site, which is one of B.", "guest's nearest atoms' distances, Å": {"B": [1.43, 1.43]}, "guest's Bader charge, e": -1.68, "guest's Bader volume, Å³": 8.1, "quanta of the guest's vibrations, meV": [72, 85, 105], "relaxation volume, Å³": 13.0, "strain energy of the fixed cell, eV": 0.1, "atoms around the guest (x y z from it, Å)": "B 1.02 -0.59 -0.81; B -1.02 0.59 -0.81; Ta -0.86 -1.49 1.20; Ta 0.86 1.49 1.20; B -2.38 -0.41 -0.71; B 2.38 0.41 -0.71; B -0.83 2.27 -0.71; B 0.83 -2.27 -0.71; B 0.77 -0.45 2.62; B -0.77 0.45 2.62; Ta -0.78 -1.35 -2.46; Ta 0.78 1.35 -2.46; Ta -2.37 1.37 1.02; Ta 2.37 -1.37 1.02; B -0.75 -3.08 -0.68; B -2.29 -2.19 -0.68; B 2.29 2.19 -0.68; B 0.75 3.08 -0.68"}}, "at the B vacancy": {"lone vacancy's formation energy, eV": {"r²SCAN": -0.62, "r²SCAN+rVV10": -0.57, "PBEsol": -0.35, "RPBE": -0.53}, "solution energy, with the making of the vacancy, eV": {"from O₂ gas": {"static": {"r²SCAN": 0.34, "r²SCAN+rVV10": 0.28, "PBEsol": 0.62, "RPBE": 0.79}, "with zero-point energies": {"r²SCAN": 0.39, "r²SCAN+rVV10": 0.33, "PBEsol": 0.67, "RPBE": 0.84}}, "from H₂O, leaving H₂": {"static": {"r²SCAN": 2.82, "r²SCAN+rVV10": 2.77, "PBEsol": 3.25, "RPBE": 3.15}, "with zero-point energies": {"r²SCAN": 2.62, "r²SCAN+rVV10": 2.57, "PBEsol": 3.06, "RPBE": 2.96}}}, "binding energy, eV": {"static": {"r²SCAN": 0.54, "r²SCAN+rVV10": 0.57, "PBEsol": 0.7, "RPBE": 0.57}, "with zero-point energies": {"r²SCAN": 0.57, "r²SCAN+rVV10": 0.59, "PBEsol": 0.73, "RPBE": 0.6}}, "agreement": "r²SCAN, r²SCAN+rVV10, PBEsol and RPBE put the static binding energy from 0.54 to 0.70 eV, a spread of 30% of r²SCAN's value.", "log₁₀ of the vacancies per host atom that would trap half of the guests": {"100 °C": {"r²SCAN": -8.2, "r²SCAN+rVV10": -8.6, "PBEsol": -10.4, "RPBE": -8.7}, "400 °C": {"r²SCAN": -4.9, "r²SCAN+rVV10": -5.1, "PBEsol": -6.1, "RPBE": -5.1}, "800 °C": {"r²SCAN": -3.4, "r²SCAN+rVV10": -3.5, "PBEsol": -4.1, "RPBE": -3.5}}, "in r²SCAN": {"form": "The guest lies 0.94 Å from the nearest site, which is one of B. Site with no atom of its own within 0.7 Å: B (0.9 Å from the guest).", "guest's nearest atoms' distances, Å": {"B": [1.39]}, "guest's Bader charge, e": -1.5, "guest's Bader volume, Å³": 8.8, "quanta of the guest's vibrations, meV": [49, 69, 89], "relaxation volume, Å³": 6.9, "strain energy of the fixed cell, eV": 0.03, "atoms around the guest (x y z from it, Å)": "B -1.04 0.60 -0.70; Ta 0.71 1.51 1.21; Ta -0.95 -1.36 1.21; B 0.66 -2.25 -0.64; B 2.27 0.55 -0.64; B -0.94 2.33 -0.61; B -2.49 -0.35 -0.61; Ta 2.23 -1.29 1.07; B 0.64 -0.37 2.70; Ta 0.65 1.47 -2.36; Ta -0.95 -1.30 -2.36; B -0.91 0.53 2.70; Ta -2.49 1.44 1.08; B -0.89 -3.02 -0.59; B 2.17 2.28 -0.59; B -2.44 -2.13 -0.60; B 0.63 3.18 -0.60; Ta 2.17 -1.25 -2.19"}}, "at the Ta vacancy": {"lone vacancy's formation energy, eV": {"r²SCAN": 0.06, "r²SCAN+rVV10": 0.21, "PBEsol": 0.67, "RPBE": 0.1}, "solution energy, with the making of the vacancy, eV": {"from O₂ gas": {"static": {"r²SCAN": 0.64, "r²SCAN+rVV10": 0.67, "PBEsol": 1.14, "RPBE": 1.0}, "with zero-point energies": {"r²SCAN": 0.7, "r²SCAN+rVV10": 0.73, "PBEsol": 1.2, "RPBE": 1.07}}, "from H₂O, leaving H₂": {"static": {"r²SCAN": 3.12, "r²SCAN+rVV10": 3.16, "PBEsol": 3.77, "RPBE": 3.37}, "with zero-point energies": {"r²SCAN": 2.94, "r²SCAN+rVV10": 2.97, "PBEsol": 3.59, "RPBE": 3.19}}}, "binding energy, eV": {"static": {"r²SCAN": 0.92, "r²SCAN+rVV10": 0.96, "PBEsol": 1.21, "RPBE": 0.99}, "with zero-point energies": {"r²SCAN": 0.93, "r²SCAN+rVV10": 0.98, "PBEsol": 1.22, "RPBE": 1.0}}, "agreement": "r²SCAN, r²SCAN+rVV10, PBEsol and RPBE put the static binding energy from 0.92 to 1.21 eV, a spread of 32% of r²SCAN's value.", "log₁₀ of the vacancies per host atom that would trap half of the guests": {"100 °C": {"r²SCAN": -13.4, "r²SCAN+rVV10": -14.0, "PBEsol": -17.3, "RPBE": -14.3}, "400 °C": {"r²SCAN": -7.8, "r²SCAN+rVV10": -8.1, "PBEsol": -10.0, "RPBE": -8.3}, "800 °C": {"r²SCAN": -5.2, "r²SCAN+rVV10": -5.5, "PBEsol": -6.6, "RPBE": -5.6}}, "in r²SCAN": {"form": "The guest lies 1.36 Å from the nearest site, which is one of B. Site with no atom of its own within 0.7 Å: Ta (1.4 Å from the guest).", "guest's nearest atoms' distances, Å": {"B": [1.44, 1.44]}, "guest's Bader charge, e": -1.65, "guest's Bader volume, Å³": 9.7, "quanta of the guest's vibrations, meV": [62, 83, 88], "relaxation volume, Å³": 2.8, "strain energy of the fixed cell, eV": 0.0, "atoms around the guest (x y z from it, Å)": "B -0.23 1.04 0.97; B -0.23 -1.04 0.97; Ta -1.94 0.00 -0.84; B 1.26 -1.87 1.02; B 1.26 1.87 1.02; B -0.33 0.90 -2.36; B -0.33 -0.90 -2.36; B -1.83 1.78 0.95; B -1.83 -1.78 0.95; Ta -0.34 2.76 -0.72; Ta -0.34 -2.76 -0.72; Ta 1.25 0.00 2.70; B 2.72 0.88 0.94; B 2.72 -0.88 0.94; B 1.20 -1.75 -2.28; B 1.20 1.75 -2.28; Ta -1.82 0.00 2.63"}}}, "notes_on_the_results": {"doubts": ["In r²SCAN, vacancies of all its elements, in the crystal's own proportions, cost only -1.06 eV each. So the real crystal is probably full of them, and the ideal one may describe it poorly."]}, "run_times": ["a perfect crystal, relaxed in r²SCAN in VASP, 4 runs (1 to 12 atoms): 60 to 417 s each on 32 vCPUs (AMD EPYC, Intel Xeon).", "a perfect crystal, relaxed in PBEsol in VASP, 3 runs (1 to 12 atoms): 65 to 209 s each on 32 vCPUs (AMD EPYC, Intel Xeon).", "a perfect crystal, relaxed in RPBE in VASP, 3 runs (1 to 12 atoms): 53 to 324 s each on 32 vCPUs (AMD EPYC).", "a perfect crystal, relaxed in r²SCAN+rVV10 in VASP, 3 runs (1 to 12 atoms): 73 to 400 s each on 32 vCPUs (AMD EPYC, Intel Xeon).", "a reference gas, relaxed in r²SCAN in VASP, with its vibrations, 3 runs (2 to 3 atoms): 197 to 478 s each on 16 vCPUs (AMD EPYC).", "a reference gas, relaxed in PBEsol in VASP, with its vibrations, 3 runs (2 to 3 atoms): 195 to 297 s each on 16 vCPUs (AMD EPYC, Intel Xeon).", "a reference gas, relaxed in RPBE in VASP, with its vibrations, 3 runs (2 to 3 atoms): 90 to 297 s each on 16 vCPUs (AMD EPYC, Intel Xeon).", "a reference gas, relaxed in r²SCAN+rVV10 in VASP, with its vibrations, 3 runs (2 to 3 atoms): 550 to 1,077 s each on 16 vCPUs (AMD EPYC).", "single points in r²SCAN and r²SCAN+rVV10 in VASP, with Bader charges by critic2, and r²SCAN's levels on the fine mesh, 8 runs (191 to 193 atoms): 3,025 to 7,428 s each on 32 vCPUs (AMD EPYC, Intel Xeon).", "a PBEsol single point in VASP, on the coarse mesh, 8 runs (191 to 193 atoms): 804 to 1,144 s each on 16 vCPUs (AMD EPYC, Intel Xeon).", "a RPBE single point in VASP, on the coarse mesh, 8 runs (191 to 193 atoms): 907 to 1,730 s each on 16 vCPUs (AMD EPYC).", "a search for forms and paths with the learned potential PET-OMat-S 1.0, which only proposes structures (193 atoms): 2,693 s on 8 vCPUs (AMD EPYC).", "a search for forms and paths with the learned potential PET-MAD-S 1.6, which only proposes structures (193 atoms): 2,915 s on 8 vCPUs (AMD EPYC).", "the choice of the next runs, with any further paths from the learned potential PET-OMat-S 1.0, 11 runs: 1 to 51 s each on 4 vCPUs (AMD EPYC, Intel Xeon).", "a r²SCAN single point in VASP, to screen a proposed structure, 41 runs (192 to 193 atoms): 697 to 1,948 s each on 16 vCPUs (AMD EPYC, Intel Xeon).", "a r²SCAN relaxation in VASP, with the guest's force constants, 7 runs (192 to 193 atoms): 2,763 to 6,549 s each on 32 vCPUs (AMD EPYC, Intel Xeon).", "a r²SCAN search for a saddle in VASP, with the guest's force constants and a descent to its ends, 5 runs (193 atoms): 2,146 to 16,727 s each on 32 vCPUs (AMD EPYC).", "a r²SCAN search for a saddle in VASP, from an elastic band, with the guest's force constants and a descent to its ends (193 atoms): 14,486 s on 32 vCPUs (Intel Xeon).", "PBEsol single points in VASP, with and without spin, 4 runs (192 to 193 atoms): 1,822 to 2,852 s each on 16 vCPUs (AMD EPYC, Intel Xeon).", "a search for single sites' forms with the learned potential PET-MAD-S 1.6, which only proposes structures, 2 runs (191 atoms): 774 to 860 s each on 4 vCPUs (AMD EPYC).", "a search for single sites' forms with the learned potential PET-OMat-S 1.0, which only proposes structures, 2 runs (191 atoms): 615 to 716 s each on 4 vCPUs (AMD EPYC).", "a r²SCAN relaxation in VASP, 2 runs (191 atoms): 984 to 1,693 s each on 32 vCPUs (AMD EPYC, Intel Xeon).", "a search for the guest's forms at a vacancy with the learned potential PET-OMat-S 1.0, which only proposes structures, 4 runs (192 atoms): 211 to 289 s each on 8 vCPUs (AMD EPYC, Intel Xeon).", "a search for the guest's forms at a vacancy with the learned potential PET-MAD-S 1.6, which only proposes structures, 2 runs (192 atoms): 359 to 399 s each on 8 vCPUs (AMD EPYC)."]}